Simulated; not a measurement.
{"material": "Pnma GeS(001) on P2₁/c Mg₃P₂O₈(011)", "family": "junctions of semiconductors and insulators", "design": {"substrate": "Mg3P2O8", "film": "GeS", "fit": 1}, "method": "One abrupt interface between two stoichiometric slabs in vacuum, at 0 K, with the film strained to the substrate. Indices are on the axes of each space group's standard setting. Each crystal was relaxed beforehand in r²SCAN+rVV10 in VASP. The learned potential PET-MAD ranked its faces and endings, and with D3 chose the arrangement, and but for magnetic metals and some other magnets set the film's thinning and inner displacements and each slab's far face, which DFT holds as they are. r²SCAN+rVV10 in our DFT code (PAW, 480 eV, dipole correction) relaxed up to 6 Å on each side of the interface, and the same atoms of each slab alone, for up to three pairs of endings. The values are those of the pair with the highest work of separation less the cost of its two cuts, which is the potential's less what the bare slabs gain in DFT. Band edges are those of the unstrained bulk crystals in HSE06, plus any spin–orbit shift from r²SCAN in VASP, lined up by the atoms' potentials in each slab's middle, and followed to the interface along any field there.", "check_against_measurements": {"summary": "The valence offsets were compared with published measurements on 103 pairs, whatever face was measured, and the conduction offsets on 40, many of them derived from measured gaps. They were 0.91 and 0.93 eV off (root mean square). Half of the valence offsets were within 0.38 eV, but 19 missed by over 1 eV, and the worst by 3.9 eV. Sorted afterwards, those with a face that is said to be made neutral by a partly filled plane, or with a warning of a field, did no better than predicting no change, and those with a gap of over 6 eV were about 1.2 eV off. The work and the dipole are unchecked. About a fifth of the library was added after this comparison: most of its magnets, ordered alloys and semimetals, every crystal of over 24 atoms, and those with Pr, Nd or a noble gas.", "properties": {"valence offset": {"bar": "missed, with a mean error in a change of 0.92 eV, against a bar of 0.35 and 1.76 for predicting no change", "least_change_taken_as_resolved": "0.95 eV"}, "conduction offset": {"bar": "missed, with a mean error in a change of 0.70 eV, against a bar of 0.35 and 1.42 for predicting no change", "least_change_taken_as_resolved": "0.95 eV"}}}, "warnings": ["Only those faces of Mg₃P₂O₈ that have small cells were tried, so it may have one of lower energy.", "Nothing tests how far the two crystals would react in time, or whether this interface could be grown. Other faces, endings or oxygen contents can give very different values."], "substrate": {"formula": "Mg3P2O8", "space_group": "P2_1/c", "lattice_lengths_A": [5.07, 8.137, 8.786], "face": "(011)", "cells_in_the_ending": 1, "outer_planes_before_relaxing": "O, MgO at 1.0 Å, P at 1.3 Å, O₂ at 1.8 Å", "on_the_relaxed_bare_face": "each element's outermost atom lies at a depth of 0.0 Å for O, 0.9 Å for Mg and 1.2 Å for P", "hse06_gap_eV": 7.24, "r2scan_rvv10_gap_without_spin_orbit_coupling_eV": 5.93, "spin_orbit_coupling_included": false, "bare_ionisation_energy_eV": 9.14, "bare_electron_affinity_eV": 1.9}, "film": {"formula": "GeS", "space_group": "Pnma", "lattice_lengths_A": [10.519, 3.602, 4.409], "face": "(001)", "cells_in_the_ending": 1, "outer_planes_before_relaxing": "Ge, S₂ at 1.6 Å, Ge at 2.2 Å", "on_the_relaxed_bare_face": "each element's outermost atom lies at a depth of 0.0 Å for Ge and 1.3 Å for S", "note": "The lattice lengths are the unstrained crystal's, and the bare levels the strained film's.", "hse06_gap_eV": 1.69, "r2scan_rvv10_gap_without_spin_orbit_coupling_eV": 1.3, "spin_orbit_coupling_included": true, "bare_ionisation_energy_eV": 5.1, "bare_electron_affinity_eV": 3.41}, "fit": "3 cells of GeS(001) on 2 of Mg₃P₂O₈(011), with [100] along [100], in 112.3 Å² and 328 atoms; the film is strained by +3.4% and −4.4% in the plane and −0.7% along its normal", "values": {"valence_offset_eV": 3.88, "conduction_offset_eV": -1.68, "work_of_separation_J_per_m2": 0.19, "shortest_distance_across_A": 2.75, "interface_dipole_eV": -0.16, "alignment": "straddling (type I), with the lower conduction edge in GeS and the higher valence edge in GeS"}, "standard_errors": {}, "definitions": {"valence_offset_eV": "The film's valence edge less the substrate's.", "conduction_offset_eV": "The film's conduction edge less the substrate's.", "work_of_separation_J_per_m2": "The energy to part the interface into two relaxed slabs, with the film still strained.", "shortest_distance_across_A": "The shortest distance between an atom of the substrate and one of the film.", "interface_dipole_eV": "How far joining raises the film's levels against the substrate's, from where a common vacuum level puts them."}, "search": ["the learned potential PET-MAD, with D3's dispersion, relaxed 32 placings, and has a work of separation of 0.20 J/m² for this one", "Mg₃P₂O₈ ends, before relaxing and in one cell of its face, in O, MgO at 1.0 Å, P at 1.3 Å, O₂ at 1.8 Å", "GeS ends, before relaxing and in one cell of its face, in Ge, S₂ at 1.6 Å, Ge at 2.2 Å"], "other_endings": [], "bonding": "shortest distance across 2.75 Å (Ge–Mg, the film's atom first); contacts within 1.17 times their covalent radii and 0.7 Å of both atoms' shortest: Ge–Mg 0.9 per nm² at 2.75 Å", "structure": {"cell_A": [[10.14, 0.0, 0.0], [-0.521, 11.078, 0.0], [0.0, 0.0, 60.48]], "symbols": "O Mg O P O O Mg O O O O P Mg Mg P O O O O Mg O O O P O Mg Mg O P O O O Mg O O O O P Mg Mg P O O O O Mg O O O P O Mg Mg O P O O O Mg O O O O P Mg Mg P O O O O Mg O O O P O Mg Mg O P O O O Mg O O O O P Mg Mg P O O O O Mg O O P O Mg O O Mg O P O O Mg O O O O P Mg Mg P O O O O Mg O O O P O Mg Mg O P O O O Mg O O O O P Mg Mg P O O O O Mg O O O P O Mg Mg O P O O O Mg O O O O P Mg Mg P O O O O Mg O O O P O Mg Mg O P O O O Mg O O O O P Mg Mg P O O O O Mg O O P O Mg O Ge S S Ge Ge S S Ge Ge S S Ge Ge S S Ge Ge S S Ge Ge S S Ge Ge S S Ge Ge S S Ge Ge S S Ge Ge S S Ge Ge S S Ge Ge S S Ge Ge S S Ge Ge S S Ge Ge S S Ge Ge S S Ge Ge S S Ge Ge S S Ge Ge S S Ge Ge S S Ge Ge S S Ge Ge S S Ge Ge S S Ge Ge S S Ge Ge S S Ge Ge S S Ge Ge S S Ge Ge S S Ge Ge S S Ge Ge S S Ge", "substrate_atoms": 208, "positions_from_the_learned_potential_A": [[1.07, 3.24, 6.67], [4.54, 2.6, 7.6], [1.57, 5.57, 7.63], [1.59, 4.06, 7.86], [3.04, 3.65, 8.25], [4.35, 0.88, 8.41], [0.91, 6.88, 8.78], [0.62, 3.67, 9.02], [4.2, 6.22, 9.46], [-0.21, 8.54, 9.47], [2.36, 8.02, 9.5], [4.37, 0.79, 9.92], [4.02, 4.17, 10.02], [1.25, 9.69, 10.19], [3.75, 7.59, 9.99], [0.72, 0.41, 10.41], [2.83, 10.84, 10.47], [3.89, 2.12, 10.59], [2.43, 4.83, 11.15], [2.19, 1.36, 11.36], [3.72, 7.57, 11.53], [-0.02, 4.79, 11.82], [1.09, 9.29, 12.13], [1.41, 4.38, 12.21], [1.44, 2.86, 12.4], [3.58, 5.83, 12.58], [4.47, 8.62, 13.0], [2.08, 0.48, 13.2], [1.58, 10.04, 13.4], [1.91, 5.09, 13.5], [2.99, 9.63, 13.79], [4.35, 6.91, 14.02], [1.31, 1.98, 14.19], [0.55, 9.62, 14.46], [4.71, 1.15, 14.97], [0.16, 3.51, 15.07], [2.79, 2.85, 15.14], [4.37, 6.84, 15.56], [4.03, 10.2, 15.56], [1.75, 4.66, 15.56], [4.2, 2.49, 15.57], [0.72, 6.47, 15.99], [3.35, 5.81, 16.06], [3.87, 8.17, 16.15], [2.43, 10.78, 16.67], [2.19, 7.34, 16.94], [4.23, 2.41, 17.11], [-0.01, 10.77, 17.34], [1.6, 4.23, 17.63], [1.41, 10.36, 17.73], [1.43, 8.84, 17.93], [4.11, 0.71, 18.13], [-0.08, 3.51, 18.52], [2.08, 6.46, 18.72], [2.1, 4.94, 18.92], [1.91, 11.07, 19.02], [3.51, 4.53, 19.31], [4.87, 1.81, 19.54], [1.31, 7.96, 19.71], [1.07, 4.52, 19.98], [4.71, 7.13, 20.5], [0.16, 9.49, 20.59], [2.79, 8.83, 20.66], [4.9, 1.74, 21.08], [4.55, 5.1, 21.09], [1.75, 10.64, 21.09], [4.2, 8.46, 21.1], [1.24, 1.37, 21.52], [3.87, 0.71, 21.58], [4.39, 3.07, 21.68], [2.95, 5.68, 22.19], [2.72, 2.24, 22.46], [4.23, 8.39, 22.63], [0.51, 5.67, 22.86], [1.6, 10.21, 23.15], [1.93, 5.26, 23.26], [1.95, 3.74, 23.45], [4.11, 6.69, 23.65], [-0.07, 9.48, 24.06], [2.59, 1.36, 24.26], [2.11, 10.91, 24.44], [2.43, 6.01, 24.52], [3.53, 10.51, 24.83], [-0.2, 7.74, 25.12], [1.84, 2.87, 25.28], [1.09, 10.47, 25.51], [0.14, 2.1, 26.05], [0.67, 4.46, 26.11], [3.29, 3.8, 26.28], [-0.25, 7.7, 26.66], [0.02, 0.06, 26.63], [2.24, 5.6, 26.45], [4.71, 3.41, 26.76], [1.14, 7.28, 27.17], [3.7, 6.76, 27.19], [4.37, 9.07, 27.21], [3.44, 0.52, 27.69], [2.57, 8.42, 27.88], [4.74, 3.32, 28.28], [1.02, 0.58, 28.44], [2.45, 0.15, 28.84], [1.93, 9.71, 29.08], [4.58, 1.6, 29.08], [2.99, 0.95, 30.04], [6.14, 3.24, 6.67], [9.62, 2.6, 7.6], [6.64, 5.57, 7.63], [6.66, 4.06, 7.86], [8.11, 3.65, 8.25], [9.42, 0.88, 8.41], [5.98, 6.88, 8.78], [5.69, 3.67, 9.02], [9.27, 6.22, 9.46], [4.86, 8.54, 9.47], [7.43, 8.02, 9.5], [9.44, 0.79, 9.92], [9.09, 4.17, 10.02], [6.32, 9.69, 10.19], [8.82, 7.59, 9.99], [5.79, 0.41, 10.41], [7.9, 10.84, 10.47], [8.96, 2.12, 10.59], [7.5, 4.83, 11.15], [7.26, 1.36, 11.36], [8.79, 7.57, 11.53], [5.05, 4.79, 11.82], [6.16, 9.29, 12.13], [6.48, 4.38, 12.21], [6.51, 2.86, 12.4], [8.65, 5.83, 12.58], [9.54, 8.62, 13.0], [7.15, 0.48, 13.2], [6.65, 10.04, 13.4], [6.98, 5.09, 13.5], [8.06, 9.63, 13.79], [9.42, 6.91, 14.02], [6.38, 1.98, 14.19], [5.62, 9.62, 14.46], [9.78, 1.15, 14.97], [5.23, 3.51, 15.07], [7.86, 2.85, 15.14], [9.44, 6.84, 15.56], [9.1, 10.2, 15.56], [6.82, 4.66, 15.56], [9.27, 2.49, 15.57], [5.79, 6.47, 15.99], [8.42, 5.81, 16.06], [8.94, 8.17, 16.15], [7.5, 10.78, 16.67], [7.26, 7.34, 16.94], [9.3, 2.41, 17.11], [5.06, 10.77, 17.34], [6.67, 4.23, 17.63], [6.48, 10.36, 17.73], [6.5, 8.84, 17.93], [9.18, 0.71, 18.13], [4.99, 3.51, 18.52], [7.15, 6.46, 18.72], [7.17, 4.94, 18.92], [6.98, 11.07, 19.02], [8.58, 4.53, 19.31], [9.94, 1.81, 19.54], [6.38, 7.96, 19.71], [6.14, 4.52, 19.98], [9.78, 7.13, 20.5], [5.23, 9.49, 20.59], [7.86, 8.83, 20.66], [9.97, 1.74, 21.08], [9.62, 5.1, 21.09], [6.82, 10.64, 21.09], [9.27, 8.46, 21.1], [6.31, 1.37, 21.52], [8.94, 0.71, 21.58], [9.46, 3.07, 21.68], [8.02, 5.68, 22.19], [7.79, 2.24, 22.46], [9.3, 8.39, 22.63], [5.58, 5.67, 22.86], [6.67, 10.21, 23.15], [7.0, 5.26, 23.26], [7.02, 3.74, 23.45], [9.18, 6.69, 23.65], [5.0, 9.47, 24.06], [7.64, 1.36, 24.26], [7.17, 10.91, 24.44], [7.48, 6.02, 24.52], [8.6, 10.52, 24.83], [4.84, 7.74, 25.13], [6.88, 2.86, 25.27], [6.16, 10.46, 25.51], [5.2, 2.08, 26.09], [5.73, 4.44, 26.21], [8.36, 3.82, 26.18], [4.81, 7.7, 26.67], [5.08, 0.03, 26.63], [7.31, 5.6, 26.45], [9.78, 3.44, 26.67], [6.2, 7.27, 27.16], [8.78, 6.76, 27.16], [9.44, 9.08, 27.19], [8.51, 0.56, 27.65], [7.66, 8.39, 27.84], [9.79, 3.41, 28.19], [6.09, 0.55, 28.44], [7.54, 0.13, 28.8], [7.05, 9.7, 29.03], [9.65, 1.7, 29.05], [8.07, 0.91, 30.02], [4.58, 2.75, 53.81], [5.67, 0.93, 52.57], [2.56, 2.7, 52.49], [8.08, 0.99, 52.02], [3.03, 0.89, 50.93], [7.67, 2.81, 50.47], [0.69, 0.86, 50.29], [5.32, 2.73, 49.75], [0.3, 2.69, 48.72], [5.76, 0.89, 48.19], [2.62, 2.75, 48.03], [8.08, 0.91, 47.49], [3.02, 0.92, 46.46], [7.7, 2.75, 45.92], [0.68, 0.88, 45.83], [5.35, 2.71, 45.31], [0.28, 2.71, 44.26], [5.74, 0.88, 43.73], [2.62, 2.75, 43.65], [8.08, 0.91, 43.11], [3.02, 0.92, 42.08], [7.7, 2.75, 41.54], [0.68, 0.88, 41.45], [5.35, 2.71, 40.93], [0.28, 2.71, 39.88], [5.74, 0.88, 39.36], [2.62, 2.75, 39.27], [8.08, 0.91, 38.73], [3.02, 0.92, 37.7], [7.68, 2.74, 37.17], [0.7, 0.88, 37.0], [5.36, 2.68, 36.45], [0.26, 2.73, 35.45], [5.76, 0.86, 34.88], [2.59, 2.81, 34.73], [8.1, 0.88, 34.27], [2.97, 1.0, 33.1], [7.65, 2.72, 32.72], [0.56, 0.91, 32.69], [9.71, 2.79, 31.56], [4.41, 6.44, 53.81], [5.49, 4.63, 52.57], [2.39, 6.39, 52.49], [7.91, 4.68, 52.02], [2.85, 4.59, 50.93], [7.49, 6.5, 50.47], [0.52, 4.55, 50.29], [5.15, 6.42, 49.75], [0.13, 6.38, 48.72], [5.59, 4.58, 48.19], [2.45, 6.45, 48.03], [7.91, 4.6, 47.49], [2.84, 4.61, 46.46], [7.52, 6.44, 45.92], [0.5, 4.57, 45.83], [5.18, 6.41, 45.31], [0.11, 6.4, 44.26], [5.57, 4.57, 43.73], [2.45, 6.45, 43.65], [7.91, 4.6, 43.11], [2.84, 4.61, 42.08], [7.52, 6.44, 41.54], [0.5, 4.57, 41.45], [5.18, 6.41, 40.93], [0.11, 6.4, 39.88], [5.57, 4.57, 39.36], [2.45, 6.45, 39.27], [7.91, 4.6, 38.73], [2.84, 4.61, 37.7], [7.52, 6.44, 37.17], [0.52, 4.58, 37.03], [5.19, 6.38, 36.47], [0.1, 6.42, 35.45], [5.59, 4.55, 34.9], [2.44, 6.5, 34.75], [7.93, 4.61, 34.29], [2.87, 4.68, 33.22], [7.47, 6.39, 32.71], [0.44, 4.66, 32.71], [9.51, 6.46, 31.43], [4.24, 10.14, 53.81], [5.32, 8.32, 52.57], [2.22, 10.08, 52.49], [7.73, 8.37, 52.02], [2.68, 8.28, 50.93], [7.32, 10.2, 50.47], [0.35, 8.24, 50.29], [4.98, 10.11, 49.75], [-0.05, 10.08, 48.72], [5.41, 8.28, 48.19], [2.28, 10.14, 48.03], [7.74, 8.3, 47.49], [2.67, 8.3, 46.46], [7.35, 10.13, 45.92], [0.33, 8.26, 45.83], [5.01, 10.1, 45.31], [-0.07, 10.1, 44.26], [5.4, 8.27, 43.73], [2.28, 10.14, 43.65], [7.74, 8.3, 43.11], [2.67, 8.3, 42.08], [7.35, 10.13, 41.54], [0.33, 8.26, 41.45], [5.01, 10.1, 40.93], [-0.07, 10.1, 39.88], [5.4, 8.27, 39.36], [2.28, 10.14, 39.27], [7.74, 8.3, 38.73], [2.67, 8.3, 37.7], [7.33, 10.13, 37.16], [0.35, 8.28, 37.01], [5.01, 10.07, 36.45], [-0.07, 10.1, 35.42], [5.42, 8.24, 34.91], [2.26, 10.19, 34.68], [7.76, 8.29, 34.28], [2.64, 8.35, 33.14], [7.26, 10.06, 32.73], [0.24, 8.28, 32.7], [9.26, 10.13, 31.37]], "relaxed_positions_A": [[1.07, 3.24, 6.67], [4.54, 2.6, 7.6], [1.57, 5.57, 7.63], [1.59, 4.06, 7.86], [3.04, 3.65, 8.25], [4.35, 0.88, 8.41], [0.91, 6.88, 8.78], [0.62, 3.67, 9.02], [4.2, 6.22, 9.46], [-0.21, 8.54, 9.47], [2.36, 8.02, 9.5], [4.37, 0.79, 9.92], [4.02, 4.17, 10.02], [1.25, 9.69, 10.19], [3.75, 7.59, 9.99], [0.72, 0.41, 10.41], [2.83, 10.84, 10.47], [3.89, 2.12, 10.59], [2.43, 4.83, 11.15], [2.19, 1.36, 11.36], [3.72, 7.57, 11.53], [-0.02, 4.79, 11.82], [1.09, 9.29, 12.13], [1.41, 4.38, 12.21], [1.44, 2.86, 12.4], [3.58, 5.83, 12.58], [4.47, 8.62, 13.0], [2.08, 0.48, 13.2], [1.58, 10.04, 13.4], [1.91, 5.09, 13.5], [2.99, 9.63, 13.79], [4.35, 6.91, 14.02], [1.31, 1.98, 14.19], [0.55, 9.62, 14.46], [4.71, 1.15, 14.97], [0.16, 3.51, 15.07], [2.79, 2.85, 15.14], [4.37, 6.84, 15.56], [4.03, 10.2, 15.56], [1.75, 4.66, 15.56], [4.2, 2.49, 15.57], [0.72, 6.47, 15.99], [3.35, 5.81, 16.06], [3.87, 8.17, 16.15], [2.43, 10.78, 16.67], [2.19, 7.34, 16.94], [4.23, 2.41, 17.11], [-0.01, 10.77, 17.34], [1.6, 4.23, 17.63], [1.41, 10.36, 17.73], [1.43, 8.84, 17.93], [4.11, 0.71, 18.13], [-0.08, 3.51, 18.52], [2.08, 6.46, 18.72], [2.1, 4.94, 18.92], [1.91, 11.07, 19.02], [3.51, 4.53, 19.31], [4.87, 1.81, 19.54], [1.31, 7.96, 19.71], [1.07, 4.52, 19.98], [4.71, 7.13, 20.5], [0.16, 9.49, 20.59], [2.79, 8.83, 20.66], [4.9, 1.74, 21.08], [4.55, 5.1, 21.09], [1.75, 10.64, 21.09], [4.2, 8.46, 21.1], [1.24, 1.37, 21.52], [3.87, 0.71, 21.58], [4.39, 3.07, 21.68], [2.95, 5.68, 22.19], [2.72, 2.24, 22.46], [4.23, 8.39, 22.63], [0.51, 5.67, 22.86], [1.6, 10.21, 23.15], [1.93, 5.26, 23.26], [1.95, 3.74, 23.45], [4.11, 6.69, 23.65], [-0.08, 9.48, 24.07], [2.59, 1.36, 24.26], [2.1, 10.91, 24.45], [2.42, 6.01, 24.52], [3.52, 10.5, 24.84], [-0.21, 7.74, 25.12], [1.85, 2.87, 25.29], [1.08, 10.47, 25.51], [0.14, 2.1, 26.04], [0.67, 4.46, 26.11], [3.3, 3.81, 26.27], [-0.25, 7.7, 26.66], [0.0, 0.06, 26.64], [2.24, 5.6, 26.46], [4.72, 3.41, 26.75], [1.15, 7.28, 27.17], [3.71, 6.75, 27.2], [4.37, 9.07, 27.21], [3.42, 0.55, 27.67], [2.58, 8.42, 27.9], [4.74, 3.33, 28.26], [1.0, 0.6, 28.41], [2.43, 0.17, 28.81], [1.92, 9.74, 29.05], [4.57, 1.61, 29.1], [2.95, 0.97, 30.02], [6.14, 3.24, 6.67], [9.62, 2.6, 7.6], [6.64, 5.57, 7.63], [6.66, 4.06, 7.86], [8.11, 3.65, 8.25], [9.42, 0.88, 8.41], [5.98, 6.88, 8.78], [5.69, 3.67, 9.02], [9.27, 6.22, 9.46], [4.86, 8.54, 9.47], [7.43, 8.02, 9.5], [9.44, 0.79, 9.92], [9.09, 4.17, 10.02], [6.32, 9.69, 10.19], [8.82, 7.59, 9.99], [5.79, 0.41, 10.41], [7.9, 10.84, 10.47], [8.96, 2.12, 10.59], [7.5, 4.83, 11.15], [7.26, 1.36, 11.36], [8.79, 7.57, 11.53], [5.05, 4.79, 11.82], [6.16, 9.29, 12.13], [6.48, 4.38, 12.21], [6.51, 2.86, 12.4], [8.65, 5.83, 12.58], [9.54, 8.62, 13.0], [7.15, 0.48, 13.2], [6.65, 10.04, 13.4], [6.98, 5.09, 13.5], [8.06, 9.63, 13.79], [9.42, 6.91, 14.02], [6.38, 1.98, 14.19], [5.62, 9.62, 14.46], [9.78, 1.15, 14.97], [5.23, 3.51, 15.07], [7.86, 2.85, 15.14], [9.44, 6.84, 15.56], [9.1, 10.2, 15.56], [6.82, 4.66, 15.56], [9.27, 2.49, 15.57], [5.79, 6.47, 15.99], [8.42, 5.81, 16.06], [8.94, 8.17, 16.15], [7.5, 10.78, 16.67], [7.26, 7.34, 16.94], [9.3, 2.41, 17.11], [5.06, 10.77, 17.34], [6.67, 4.23, 17.63], [6.48, 10.36, 17.73], [6.5, 8.84, 17.93], [9.18, 0.71, 18.13], [4.99, 3.51, 18.52], [7.15, 6.46, 18.72], [7.17, 4.94, 18.92], [6.98, 11.07, 19.02], [8.58, 4.53, 19.31], [9.94, 1.81, 19.54], [6.38, 7.96, 19.71], [6.14, 4.52, 19.98], [9.78, 7.13, 20.5], [5.23, 9.49, 20.59], [7.86, 8.83, 20.66], [9.97, 1.74, 21.08], [9.62, 5.1, 21.09], [6.82, 10.64, 21.09], [9.27, 8.46, 21.1], [6.31, 1.37, 21.52], [8.94, 0.71, 21.58], [9.46, 3.07, 21.68], [8.02, 5.68, 22.19], [7.79, 2.24, 22.46], [9.3, 8.39, 22.63], [5.58, 5.67, 22.86], [6.67, 10.21, 23.15], [7.0, 5.26, 23.26], [7.02, 3.74, 23.45], [9.18, 6.69, 23.65], [5.0, 9.47, 24.08], [7.64, 1.36, 24.26], [7.17, 10.91, 24.45], [7.48, 6.02, 24.52], [8.59, 10.51, 24.83], [4.84, 7.73, 25.13], [6.89, 2.86, 25.29], [6.14, 10.46, 25.51], [5.21, 2.09, 26.08], [5.74, 4.44, 26.2], [8.37, 3.82, 26.18], [4.82, 7.7, 26.68], [5.08, 0.04, 26.65], [7.31, 5.6, 26.46], [9.79, 3.44, 26.68], [6.21, 7.27, 27.17], [8.79, 6.75, 27.17], [9.44, 9.07, 27.2], [8.48, 0.58, 27.64], [7.67, 8.37, 27.9], [9.8, 3.4, 28.19], [6.08, 0.56, 28.43], [7.52, 0.15, 28.79], [7.03, 9.72, 29.01], [9.64, 1.71, 29.09], [8.04, 0.92, 30.01], [4.59, 2.76, 53.72], [5.68, 0.95, 52.48], [2.57, 2.71, 52.4], [8.09, 1.0, 51.93], [3.04, 0.91, 50.84], [7.68, 2.82, 50.38], [0.71, 0.87, 50.2], [5.33, 2.74, 49.66], [0.31, 2.7, 48.63], [5.77, 0.9, 48.09], [2.63, 2.77, 47.94], [8.09, 0.92, 47.4], [3.03, 0.93, 46.36], [7.71, 2.76, 45.83], [0.69, 0.89, 45.74], [5.36, 2.72, 45.22], [0.29, 2.72, 44.17], [5.75, 0.89, 43.64], [2.63, 2.77, 43.56], [8.09, 0.92, 43.02], [3.03, 0.93, 41.99], [7.71, 2.76, 41.45], [0.69, 0.89, 41.36], [5.36, 2.72, 40.84], [0.29, 2.72, 39.79], [5.75, 0.89, 39.26], [2.63, 2.77, 39.18], [8.09, 0.92, 38.64], [3.03, 0.93, 37.61], [7.69, 2.76, 37.08], [0.69, 0.88, 36.96], [5.35, 2.7, 36.42], [0.25, 2.72, 35.42], [5.74, 0.87, 34.84], [2.63, 2.81, 34.79], [8.08, 0.88, 34.28], [3.01, 0.99, 33.18], [7.67, 2.73, 32.7], [0.57, 0.91, 32.84], [9.77, 2.76, 31.63], [4.42, 6.46, 53.72], [5.51, 4.64, 52.48], [2.4, 6.4, 52.4], [7.92, 4.69, 51.93], [2.86, 4.6, 50.84], [7.5, 6.51, 50.38], [0.53, 4.56, 50.2], [5.16, 6.43, 49.66], [0.14, 6.39, 48.63], [5.6, 4.59, 48.09], [2.46, 6.46, 47.94], [7.92, 4.61, 47.4], [2.85, 4.62, 46.36], [7.53, 6.45, 45.83], [0.51, 4.58, 45.74], [5.19, 6.42, 45.22], [0.12, 6.42, 44.17], [5.58, 4.59, 43.64], [2.46, 6.46, 43.56], [7.92, 4.61, 43.02], [2.85, 4.62, 41.99], [7.53, 6.45, 41.45], [0.51, 4.58, 41.36], [5.19, 6.42, 40.84], [0.12, 6.42, 39.79], [5.58, 4.59, 39.26], [2.46, 6.46, 39.18], [7.92, 4.61, 38.64], [2.85, 4.62, 37.61], [7.52, 6.45, 37.08], [0.51, 4.58, 36.98], [5.19, 6.4, 36.43], [0.07, 6.41, 35.42], [5.58, 4.57, 34.85], [2.47, 6.51, 34.79], [7.92, 4.61, 34.27], [2.92, 4.68, 33.27], [7.47, 6.39, 32.67], [0.44, 4.65, 32.78], [9.54, 6.46, 31.47], [4.25, 10.15, 53.72], [5.33, 8.33, 52.48], [2.23, 10.09, 52.4], [7.74, 8.39, 51.93], [2.69, 8.29, 50.84], [7.33, 10.21, 50.38], [0.36, 8.26, 50.2], [4.99, 10.12, 49.66], [-0.03, 10.09, 48.63], [5.42, 8.29, 48.09], [2.29, 10.15, 47.94], [7.75, 8.31, 47.4], [2.68, 8.31, 46.36], [7.36, 10.14, 45.83], [0.34, 8.27, 45.74], [5.02, 10.11, 45.22], [-0.05, 10.11, 44.17], [5.41, 8.28, 43.64], [2.29, 10.15, 43.56], [7.75, 8.31, 43.02], [2.68, 8.31, 41.99], [7.36, 10.14, 41.45], [0.34, 8.27, 41.36], [5.02, 10.11, 40.84], [-0.05, 10.11, 39.79], [5.41, 8.28, 39.26], [2.29, 10.15, 39.18], [7.75, 8.31, 38.64], [2.68, 8.31, 37.61], [7.34, 10.14, 37.08], [0.34, 8.28, 36.97], [5.0, 10.08, 36.42], [-0.09, 10.09, 35.4], [5.41, 8.25, 34.85], [2.29, 10.18, 34.74], [7.75, 8.29, 34.26], [2.66, 8.36, 33.19], [7.27, 10.07, 32.7], [0.23, 8.3, 32.77], [9.31, 10.14, 31.45]], "largest_force_eV_per_A": 0.056}, "run_times": ["structure search with the learned potential PET-MAD and D3 (328 atoms): 1,288 s on 16 vCPUs (AMD EPYC).", "r²SCAN+rVV10 potentials and edges of a bulk crystal in our DFT code, 2 runs (8 to 26 atoms): 6 to 7 s each on 16 vCPUs (AMD EPYC, Intel Xeon).", "HSE06 band edges of a bulk crystal in our DFT code, 2 runs (8 to 26 atoms): 6 to 28 s each on 16 vCPUs (AMD EPYC, Intel Xeon).", "r²SCAN+rVV10 relaxation of a slab in our DFT code, 3 runs (120 to 328 atoms): 145 to 1,586 s each on 16 vCPUs (Intel Xeon).", "r²SCAN+rVV10 single point of a slab in our DFT code, 3 runs (120 to 328 atoms): 58 to 340 s each on 16 vCPUs (Intel Xeon)."]}